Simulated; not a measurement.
{"series": "A monolayer of CuBiP₂Se₆, of CuInP₂S₆'s type", "what_changes": "the vertical field", "about": "These values are gathered from the members' own records, and the series may have further members that aren't given here. A pair of members is compared in the methods that have both. The methods disagree on it if two put it in opposite orders, each by more than any stated margin, and it's otherwise too close to tell if one is within that margin. Signs are counted likewise. A percentage is null where the mean size is within the margin. Agreement between methods doesn't show that they're right.", "quantities": [{"quantity": "the gap in the polar form, in eV", "methods_and_checks": ["Plane-wave PAW DFT in VASP, for free-standing layers with static nuclei, each in its method's own structure. Any values in HSE06 or the RPA are instead single points on the r²SCAN+rVV10 structures. Each layer's type of structure is assumed, and it may never have been made in that form. A step is the electrostatic potential in the vacuum above less that below. The top of the reversal is the highest point of the path by which every cell reverses at once, with the lattice held and with no field or carriers. Its mirror image is then as high, and a path through a symmetric midway form crosses both. The response to a field wasn't checked against measurements. The atoms are held."], "members": [{"member": "−2 V/nm", "r²SCAN+rVV10": 1.694, "PBEsol": 1.256, "LDA": 1.24, "HSE06": 2.227}, {"member": "−1 V/nm", "r²SCAN+rVV10": 1.698, "PBEsol": 1.263, "LDA": 1.248}, {"member": "−0.4 V/nm", "r²SCAN+rVV10": 1.7, "PBEsol": 1.267, "LDA": 1.253}, {"member": "0 V/nm", "r²SCAN+rVV10": 1.702, "PBEsol": 1.27, "LDA": 1.256, "HSE06": 2.241}, {"member": "+0.4 V/nm", "r²SCAN+rVV10": 1.703, "PBEsol": 1.273, "LDA": 1.259}, {"member": "+1 V/nm", "r²SCAN+rVV10": 1.705, "PBEsol": 1.277, "LDA": 1.264}, {"member": "+2 V/nm", "r²SCAN+rVV10": 1.708, "PBEsol": 1.281, "LDA": 1.272, "HSE06": 2.254}], "agreement": {"margin": 0.003, "all methods": {"on_each_member's_sign": {"agree": 7, "disagree": 0}, "on_each_pair's_order": {"agree": 14, "disagree": 0, "too_close_to_tell": 7}}, "PBEsol against r²SCAN+rVV10": {"on_each_member's_sign": {"agree": 7, "disagree": 0}, "on_each_pair's_order": {"agree": 14, "disagree": 0, "too_close_to_tell": 7}, "mean_difference": -0.432, "mean_absolute_difference_as_percent_of_the_mean_size": 25.4, "mean_absolute_difference_in_changes_between_members_as_percent_of_their_mean_size": 84.7}, "LDA against r²SCAN+rVV10": {"on_each_member's_sign": {"agree": 7, "disagree": 0}, "on_each_pair's_order": {"agree": 14, "disagree": 0, "too_close_to_tell": 7}, "mean_difference": -0.445, "mean_absolute_difference_as_percent_of_the_mean_size": 26.2, "mean_absolute_difference_in_changes_between_members_as_percent_of_their_mean_size": 127.1}, "HSE06 against r²SCAN+rVV10": {"on_each_member's_sign": {"agree": 3, "disagree": 0}, "on_each_pair's_order": {"agree": 3, "disagree": 0}, "mean_difference": 0.539, "mean_absolute_difference_as_percent_of_the_mean_size": 31.7, "mean_absolute_difference_in_changes_between_members_as_percent_of_their_mean_size": 92.9}}}, {"quantity": "the energy of the top of the reversal over the polar form, in meV per cell", "methods_and_checks": ["Plane-wave PAW DFT in VASP, for free-standing layers with static nuclei, each in its method's own structure. Any values in HSE06 or the RPA are instead single points on the r²SCAN+rVV10 structures. Each layer's type of structure is assumed, and it may never have been made in that form. A step is the electrostatic potential in the vacuum above less that below. The top of the reversal is the highest point of the path by which every cell reverses at once, with the lattice held and with no field or carriers. Its mirror image is then as high, and a path through a symmetric midway form crosses both. The response to a field wasn't checked against measurements. The atoms are held."], "members": [{"member": "−2 V/nm", "r²SCAN+rVV10": 67.7, "PBEsol": 30.42, "LDA": 30.64}, {"member": "−1 V/nm", "r²SCAN+rVV10": 70.89, "PBEsol": 33.47, "LDA": 33.58}, {"member": "−0.4 V/nm", "r²SCAN+rVV10": 72.86, "PBEsol": 35.35, "LDA": 35.39}, {"member": "0 V/nm", "r²SCAN+rVV10": 74.2, "PBEsol": 36.62, "LDA": 36.61}, {"member": "+0.4 V/nm", "r²SCAN+rVV10": 75.55, "PBEsol": 37.9, "LDA": 37.84}, {"member": "+1 V/nm", "r²SCAN+rVV10": 77.61, "PBEsol": 39.85, "LDA": 39.73}, {"member": "+2 V/nm", "r²SCAN+rVV10": 81.14, "PBEsol": 43.17, "LDA": 42.94}], "agreement": {"margin": 0.05, "all methods": {"on_each_member's_sign": {"agree": 7, "disagree": 0}, "on_each_pair's_order": {"agree": 21, "disagree": 0}}, "PBEsol against r²SCAN+rVV10": {"on_each_member's_sign": {"agree": 7, "disagree": 0}, "on_each_pair's_order": {"agree": 21, "disagree": 0}, "mean_difference": -37.6, "mean_absolute_difference_as_percent_of_the_mean_size": 50.6, "mean_absolute_difference_in_changes_between_members_as_percent_of_their_mean_size": 5.1}, "LDA against r²SCAN+rVV10": {"on_each_member's_sign": {"agree": 7, "disagree": 0}, "on_each_pair's_order": {"agree": 21, "disagree": 0}, "mean_difference": -37.6, "mean_absolute_difference_as_percent_of_the_mean_size": 50.6, "mean_absolute_difference_in_changes_between_members_as_percent_of_their_mean_size": 8.5}}}, {"quantity": "the energy of the mirror image of the reversal's top over the polar form, in meV per cell", "methods_and_checks": ["Plane-wave PAW DFT in VASP, for free-standing layers with static nuclei, each in its method's own structure. Any values in HSE06 or the RPA are instead single points on the r²SCAN+rVV10 structures. Each layer's type of structure is assumed, and it may never have been made in that form. A step is the electrostatic potential in the vacuum above less that below. The top of the reversal is the highest point of the path by which every cell reverses at once, with the lattice held and with no field or carriers. Its mirror image is then as high, and a path through a symmetric midway form crosses both. The response to a field wasn't checked against measurements. The atoms are held."], "members": [{"member": "−2 V/nm", "r²SCAN+rVV10": 57.29, "PBEsol": 16.93, "LDA": 17.19}, {"member": "−1 V/nm", "r²SCAN+rVV10": 65.68, "PBEsol": 26.73, "LDA": 26.85}, {"member": "−0.4 V/nm", "r²SCAN+rVV10": 70.78, "PBEsol": 32.65, "LDA": 32.69}, {"member": "0 V/nm", "r²SCAN+rVV10": 74.2, "PBEsol": 36.62, "LDA": 36.61}, {"member": "+0.4 V/nm", "r²SCAN+rVV10": 77.63, "PBEsol": 40.6, "LDA": 40.54}, {"member": "+1 V/nm", "r²SCAN+rVV10": 82.82, "PBEsol": 46.59, "LDA": 46.46}, {"member": "+2 V/nm", "r²SCAN+rVV10": 91.55, "PBEsol": 56.65, "LDA": 56.39}], "agreement": {"margin": 0.05, "all methods": {"on_each_member's_sign": {"agree": 7, "disagree": 0}, "on_each_pair's_order": {"agree": 21, "disagree": 0}}, "PBEsol against r²SCAN+rVV10": {"on_each_member's_sign": {"agree": 7, "disagree": 0}, "on_each_pair's_order": {"agree": 21, "disagree": 0}, "mean_difference": -37.6, "mean_absolute_difference_as_percent_of_the_mean_size": 50.6, "mean_absolute_difference_in_changes_between_members_as_percent_of_their_mean_size": 15.9}, "LDA against r²SCAN+rVV10": {"on_each_member's_sign": {"agree": 7, "disagree": 0}, "on_each_pair's_order": {"agree": 21, "disagree": 0}, "mean_difference": -37.6, "mean_absolute_difference_as_percent_of_the_mean_size": 50.6, "mean_absolute_difference_in_changes_between_members_as_percent_of_their_mean_size": 14.4}}}]}